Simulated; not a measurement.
{"formula": "MnCmSe3", "space_group": "Cmcm", "property": "magnetic ground state among collinear orders", "method": {"name": "r²SCAN", "program": "dft", "known_error": "On compounds of Ce, Yb and the actinides in our tests, it told rightly whether a magnet has a net moment or is an antiferromagnet in 29 of 41, and gave moments to 30 of 43 that have no magnetic order."}, "notes": ["The moments are spins alone, and a site's is that within a sphere whose radius is about 0.4 of its atom's shortest bond.", "A label such as Se1 counts that element's sites, in the structure's order.", "The values with spin–orbit coupling rest on a further run, with no atom moved and the spins started along c. All the others leave it out.", "The polarisation is averaged over about 0.1 eV.", "Nearly all the compounds of Cm from which the hull is built are copies of like elements' compounds, so a missing competing phase is likelier than usual.", "Without a U, r²SCAN can turn an insulating sulfide or selenide with moments into a metal, as r²SCAN did GaV₄S₈ in our tests, though most such metals had no gap in HSE06 either.", "r²SCAN can give a metal moments that are too large, or that the real one lacks, and can choose the wrong order."], "caution": "Some of these results are doubtful; see the notes after them.", "structure": {"cell": {"a": 3.926, "b": 12.139, "c": 9.496}, "sites": [["Mn", "4a", 0, 0, 0], ["Cm", "4c", 0, 0.2481, 0.25], ["Se", "4c", 0, 0.9266, 0.25], ["Se", "8f", 0, 0.3576, 0.5461]], "relaxed_in": "r²SCAN", "starting_structure": "a guess, made by putting other elements into another crystal's structure, with its cell estimated from like compounds, by learned potentials and a fit to DFT's volumes"}, "values": {"magnetic_order": "ferromagnetic", "kind_of_order_is_decided_in_this_method": true, "net_moment_μB_per_formula_unit": 11.0, "magnetisation_T": 1.13, "site_moments_μB": {"Mn": 3.99, "Cm": 6.8, "Se1": -0.08, "Se2": -0.1}, "spin_polarisation_at_fermi_level_percent": 100, "whole_band_gap_of_the_insulating_spin_eV": 0.92, "with_spin_orbit": {"sizes_of_spin_moments_μB": {"Mn": 4.0, "Cm": 6.63}, "net_spin_moment_μB_per_formula_unit": 10.85}, "without_it_on_the_same_k_points": {"sizes_of_spin_moments_μB": {"Mn": 3.99, "Cm": 6.8}, "net_spin_moment_μB_per_formula_unit": 11.0}, "list_of_orders": [{"order": "parallel spins", "energy_meV_per_magnetic_atom": 0}, {"order": "Cm opposed to Mn (spins opposed in all of the Cm–Mn pairs at 3.83 Å, none of the Mn–Mn pairs at 3.93 Å, all of the Cm–Mn pairs at 4.34 Å, none of the Mn–Mn pairs at 4.75 Å and all of the Cm–Mn pairs at 5.49 Å)", "energy_meV_per_magnetic_atom": 29}, {"order": "spins opposed in all of the Cm–Mn pairs at 3.83 Å, all of the Mn–Mn pairs at 3.93 Å, half of the Cm–Mn pairs at 4.34 Å, none of the Mn–Mn pairs at 4.75 Å and none of the Cm–Mn pairs at 5.49 Å", "energy_meV_per_magnetic_atom": 40}]}, "ground_state": {"method": "r²SCAN", "program": "dft", "energy_above_hull_meV_per_atom": 39}, "notes_on_the_results": {"notes": ["By their coarse meshes of k-points, the list's energies can be several meV off.", "The pairs that Se bridges at over 140° are Cm–Se–Mn at 5.49 Å (149°).", "This is the lowest state found from ten collinear starts. The list's distances and energies, per Mn or Cm atom, are from rougher runs with fewer k-points, on the structure relaxed from parallel spins. With the two compared states relaxed and with the full k-points, the best other state lies 26 meV per Mn or Cm atom higher. The list leaves out further states, from +45 up.", "It is a half-metal, with its gap in the minority spin."]}}